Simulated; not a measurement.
{"formula": "Cm2S3", "space_group": "Pnma", "property": "magnetic ordering temperature, exchange couplings and magnons", "method": {"name": "r²SCAN fit to collinear orders' energies, with a classical Monte Carlo", "program": "The DFT code and UppASD 6.0.2", "known_error": "Our tests had too few crystals with such spins to give its error."}, "notes": ["The couplings are from the energies of collinear orders, with the relaxed crystal held. 23 runs were made, in cells of up to 40 atoms. The k-meshes have 20 to 40 points.", "The Curie–Weiss temperature is much rougher than an ordering temperature, and can have the wrong sign where couplings compete.", "With the same couplings, quantum spins S would have mean-field and Curie–Weiss temperatures (S + 1)/S times as large as these classical ones.", "An element's sites are numbered as they come in the structure.", "The remaining notes are on the crystal's structure and ground state.", "Nearly all the compounds of Cm from which the hull is built are copies of like elements' compounds, so a missing competing phase is likelier than usual.", "With spin–orbit coupling a gap in r²SCAN is usually too narrow, so it needn't be nearer the real one than the gap without.", "r²SCAN can choose the wrong magnetic order, or give one to a crystal that really has none."], "caution": "Some of these results are doubtful; see the notes after them.", "values": {"neel_temperature_K": null}, "structure": {"cell": {"a": 10.853, "b": 3.968, "c": 10.662}, "sites": [["Cm", "4c", 0.0094, 0.25, 0.186], ["Cm", "4c", 0.1912, 0.25, 0.5055], ["S", "4c", 0.1196, 0.25, 0.9442], ["S", "4c", 0.2726, 0.25, 0.197], ["S", "4c", 0.4536, 0.25, 0.873]], "relaxed_in": "r²SCAN", "starting_structure": "a guess, made by putting other elements into another crystal's structure, with its cell estimated from like compounds, by learned potentials and a fit to DFT's volumes"}, "ground_state": {"method": "r²SCAN", "program": "dft", "energy_above_hull_meV_per_atom": 0, "magnetic_order": "antiferromagnetic"}, "notes_on_the_results": {"notes": ["Because of the f moments of Cm, none of the figures below is given as a value.", "They are fitted to E = −Σ J e·e over pairs of unit vectors, so a positive J favours parallel spins. There are 16 couplings, out to 7.5 Å, which take in those of longer bonds. Of the couplings, 3 are too small to tell from none, and taken as none. The fit has no separate term for 5 bonds within that reach, the shortest at 7.05 Å, so their couplings are either missing or taken in by others. The model lacks a coupling between spins two steps apart along a row of neighbours, at 7.9 Å, which no order in a merely doubled cell can show. The fit misses the energies by 0.12 meV per spin, where those energies span 12 meV per spin. So large a misfit could hide weak couplings that matter, so the results are rough. The spins are Cm1 7.0 and Cm2 7.0 μB, by the orders' net moments. Spin–orbit coupling is left out, and the functional describes the f moments of Cm badly, so what follows may be far from the truth.", "The chief couplings in meV, each with the first atom's number of such neighbours and how their spins lie: Cm1–Cm2 −0.42 (1 at 3.94 Å, parallel), −2.09 (1 at 4.01 Å, opposed), +0.18 (2 at 4.27 Å, parallel), −2.63 (2 at 4.41 Å, opposed), −0.70 (2 at 5.59 Å, parallel), −0.45 (2 at 5.64 Å, opposed); Cm1–Cm1 −0.46 (2 at 3.97 Å, parallel), −1.09 (2 at 4.44 Å, opposed), −1.00 (2 at 5.60 Å, opposed), −0.08 (4 at 6.86 Å, opposed); Cm2–Cm2 −0.44 (2 at 3.97 Å, parallel), −1.02 (2 at 4.60 Å, opposed), +0.25 (4 at 5.83 Å, parallel).", "All of one atom's couplings add up to: Cm1 +10.4, Cm2 +8.91 meV. In such a sum each counts as positive where it favours this order. In the model, parallel spins lie 12 meV per spin above this order, with the structure held.", "In the model this order is stable against every small turn, so no spiral, canting or other order lies lower. But the coupling that the model lacks, two steps along a row, can turn such an order into a spiral, and usually lowers the ordering temperature. So a spiral isn't ruled out for the crystal.", "In a classical Monte Carlo (UppASD) it orders at 23 K, against 37 K in mean field. The Curie–Weiss temperature is −52 K for these classical spins.", "Magnons, by UppASD's linear spin-wave theory without anisotropy: their band is 3.7 meV wide, and long waves travel at 1.0 km/s in the fastest direction and 0.48 in the slowest.", "The remaining notes are on the crystal's structure and ground state.", "At its size, the gap in r²SCAN is typically 20 to 40% too narrow, by our tests, and can be under half the real one."]}, "run_times": {"this_property": ["r²SCAN single point, 7 runs (20 atoms, 40 k-points, spin-polarised): 2.3 to 4.5 min each on 4 vCPUs (Intel Xeon), summing to 24 min.", "r²SCAN single point, 16 runs (spin-polarised): from 41 s (20 atoms, 40 k-points) to 4.1 min (40 atoms, 24 k-points) on 16 vCPUs, summing to 25 min.", "UppASD, classical Heisenberg Monte Carlo temperature scan with the model's ground state and spin waves (8 spins and 76 couplings per cell, supercells of some thousands of spins): 26 s on 16 vCPUs (AMD EPYC).", "Together these used 8.5 vCPU-hours."]}}